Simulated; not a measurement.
{"formula": "FrCuUS3", "space_group": "Cmcm", "property": "Bader charges", "method": {"name": "r²SCAN+rVV10, with Bader's analysis of the density", "program": "our DFT code", "known_error": "In our tests on over 100 crystals, our DFT code's and VASP's mean charges of an element differed by 0.01 e in the median, and by about 0.3 e at most, in perchlorates, where our DFT code's match a calculation with all the electrons."}, "notes": ["A Bader charge is not an oxidation state: in a salt it's usually smaller, and in an alloy it also counts how the atoms share the space.", "Our own script averages the atoms' charges, and gives any maximum of the density on a bond between two like atoms of a non-metal or metalloid to those atoms.", "Electrons between the atoms, as in an electride, count as an atom's unless the density has a maximum there.", "The values leave out spin–orbit coupling.", "The remaining notes are on the crystal's structure and ground state.", "Nearly all the compounds of Fr from which the hull is built are copies of like elements' compounds, so a missing competing phase is likelier than usual.", "A partly filled 5f shell has several states in r²SCAN, and a calculation can end in one that is up to 0.1 eV per atom above the lowest, with another gap and another ranking of the magnetic orders.", "The ground state's moments on uranium are the spins alone, without the orbital moments that spin–orbit coupling brings. The real moments on uranium, and their order, may be quite different, or they may vanish.", "r²SCAN puts the filled 5f levels of uranium too high and the empty ones too low, which can close a gap.", "r²SCAN+rVV10 can give a metal moments that are too large, or that the real one lacks, and can choose the wrong order."], "structure": {"cell": {"a": 4.032, "b": 15.421, "c": 10.34}, "sites": [["Fr", "4c", 0, 0.2597, 0.25], ["Cu", "4c", 0, 0.5355, 0.25], ["U", "4a", 0, 0, 0], ["S", "4c", 0, 0.9503, 0.25], ["S", "8f", 0, 0.3885, 0.5592]], "relaxed_in": "r²SCAN+rVV10", "starting_structure": "a guess, made by putting other elements into another crystal's structure, with its cell estimated from like compounds, by learned potentials and a fit to DFT's volumes"}, "values": {"mean_charges_e": {"Fr": 0.82, "Cu": 0.46, "U": 2.05, "S": -1.11}, "mean_basin_volumes_Å3": {"Fr": 40.2, "Cu": 13.5, "U": 19.4, "S": 29.2}}, "ground_state": {"method": "r²SCAN+rVV10", "program": "our DFT code", "energy_above_hull_meV_per_atom": 0, "magnetic_order": "antiferromagnetic"}, "run_times": {"this_property": ["Our DFT code, r²SCAN+rVV10 single point with Bader charges (24 atoms, 160 k-points, spin-polarised): 8.3 min on 16 vCPUs (Intel Xeon)."]}}